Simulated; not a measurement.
{"reaction": "GeCl4 + HCOOH → GeCl3OCHO + HCl", "what": "Protolysis in the gas: the HCOO of HCOOH takes the place of Cl on Ge, and that leaves with its H.", "about": "One reaction of two uncharged molecules in the gas. The first is a precursor for atomic layer or chemical vapour deposition, a fragment of one or the product of its earlier exchanges, and the other a co-reactant, etchant, by-product or radical that it may meet. Such reactions run where doses overlap, and are only analogues of those on a surface. The reaction was listed by rule, so the same pair may react faster in another way, and its molecules may never have been made. Each is taken as a monomer, though some, such as BH3 and many of Al's, dimerise. Formulas show which atoms are joined, and no multiple bonds.", "method": {"program": "PySCF 2.15.1, in Gaussian basis sets with density fitting. Elements beyond Kr have scalar-relativistic core potentials, and lighter ones no relativity.", "search": "The learned potential OrbMol-v2 searched each molecule's shapes, conformers and spins. It sought the path from random guesses with the bonds half made, and by drawing the free molecules together, and followed each saddle down on both sides. Isomers of one complex are taken to interconvert freely.", "structures": "The lowest few forms of each molecule and the lowest path's saddles were relaxed in ωB97X-D3(BJ), in def2-TZVP with def2-SVP on C and H. So were that path's intermediates, and the reactants' complex and the deepest one where the potential binds them by over 34 kJ/mol, in one whole spin. That functional also gave the harmonic vibrations (by finite differences), the dipoles, the Mayer bond orders and the Hirshfeld charges, whose free atoms are spherical, spin-restricted Hartree–Fock ones.", "energies": "Single points on those structures in def2-TZVPD, with no counterpoise correction. ωB97M-V is the main method, and each molecule has the spin that is lowest in it. Open shells are unrestricted, and so is a singlet saddle, pair's complex or molecule with a partly filled d shell, where ωB97X-D3(BJ) finds that lower. Those states were tested for stability only in that functional, from which the others start. The d⁰ molecules of Cr, Ru and Os were tested too, unless a doubt says otherwise, but are taken as open shells only where all four functionals prefer that by 8 kJ/mol or more, since exact exchange favours it. Other singlet molecules are restricted and untested. r²SCAN has no exact exchange, and usually puts barriers too low. Spin–orbit coupling is left out, but for the levels of free O, OH and halogen atoms, which are from separate first-order PBE0 runs in our DFT code.", "CCSD(T)": "On restricted Hartree–Fock orbitals with a frozen core, in def2-TZVPP, plus MP2's change on going to def2-QZVPP. It isn't extrapolated to a complete basis. Transition metals' outer s and p shells, and the d shells of Ga to Br and In to I, are correlated in these valence bases with no counterpoise correction, which overbinds their saddles and complexes (by up to 26 kJ/mol, or 39%, in a few tests in MP2).", "thermal_terms": "Ideal gases at 1 bar, of rigid rotors with unscaled harmonic vibrations, each in one conformer. The entropy of modes under about 100 cm⁻¹ is damped by Grimme's formula. All the methods share these terms.", "rates": "Transition-state theory from the free reactants over each saddle, with Eckart's tunnelling. That is in series with their meeting, as hard spheres 5 Å across, and with the products' parting, by detailed balance with such a meeting (or for a single product, with its falling apart at kT/h). They're forward rates, in the limit of high pressure, with any complex in a steady state. An error of 10 kJ/mol changes one eightfold at 300 °C. The shared entropies' error can be tenfold too, and isn't in the spread."}, "known_errors": ["Against measurements on small molecules, ωB97M-V missed three of our five marks. Its reaction enthalpies are off by 7 kJ/mol on average (8%) in 27 cases with no transition metal, which passed, and by 20 (24%) in 14 with one, which missed. Its 16 rates of abstraction are off threefold on average, which passed. Its 12 other rates are off twentyfold, and their changes between like cases by 106%, which missed. The worst are its only two of transition metals: Ti(NMe2)4 with NH3 is ten million times too slow, for no known reason, and Fe(CO)4 with H2, which changes spin, 20,000 times too fast. Its 20 activation energies are off by 7 kJ/mol (42%), which missed. In that order CCSD(T), which lacks that Ti case, is off by 6%, 16%, elevenfold, eightfold and 21%. Four more cases have no calculated rate. Nearly all the rates are of silanes and germanes, and none is of Mo, W, Ru, Rh or Ir, nor of an exchange between centres, a silylation, an addition to an oxo or a transfer of O.", "In 47 random cases with a rate, most of them small, a separate search from other random starts gave one over ten times higher in 1 (2%), by 300,000 times, and over ten times lower in 2.", "DFT refines only the potential's lowest saddle for a stage, unless that fails. "], "molecules": {"GeCl4": {"spin": "singlet", "reacting_bonds": ["Ge–Cl 2.11 Å, order 1.12"], "charges_e": ["Ge +0.42"], "dipole_D": 0.0, "symmetry_number": 12}, "HCOOH": {"spin": "singlet", "reacting_bonds": ["H–O 0.97 Å, order 0.95"], "dipole_D": 1.52, "symmetry_number": 1}, "GeCl3OCHO": {"spin": "singlet", "reacting_bonds": ["Ge–O 1.80 Å, order 0.92; summed over that group's 2 donor atoms, 1.01"], "charges_e": ["Ge +0.49"], "dipole_D": 1.5, "symmetry_number": 1}, "HCl": {"spin": "singlet", "reacting_bonds": ["H–Cl 1.28 Å, order 0.99"], "dipole_D": 1.26, "symmetry_number": 1}}, "reaction_enthalpy_at_298_K_kJ_mol": {"ωB97M-V": 31.1, "PW6B95-D3(BJ)": 35.3, "PBE0-D3(BJ)": 38.6, "r²SCAN-D4": 32.1, "CCSD(T)": 26.4, "range": "12.2 kJ/mol, 37% of their mean size", "signs": "agree"}, "of_which_zero_point_kJ_mol": -11.3, "reaction_entropy_at_298_K_J_mol_K": -6.4, "ωB97M-V_reaction_free_energy_at_1_bar_kJ_mol": {"100 °C": 33.7, "200 °C": 34.6, "300 °C": 35.3, "400 °C": 36.0}, "paths": [{"whole_spin": "singlet", "tries": 192, "path": "The lowest found. A lower one may exist.", "stages": [{"saddle_between": "the reactants' complex and the products' complex, by descents in DFT", "imaginary_mode_cm-1": "531i", "enthalpy_over_the_free_reactants_at_298_K_kJ_mol": {"ωB97M-V": 71.6, "PW6B95-D3(BJ)": 74.8, "PBE0-D3(BJ)": 65.3, "r²SCAN-D4": 56.4, "CCSD(T)": 79.7, "range": "23.3 kJ/mol, 33% of their mean size", "signs": "agree"}, "of_which_zero_point_kJ_mol": -8.8, "entropy_at_298_K_J_mol_K": -161.7, "parting": ["Ge–Cl 2.65 Å, order 0.46", "H–O 1.23 Å, order 0.42"], "forming": ["Ge–O 1.86 Å, order 0.72", "H–Cl 1.52 Å, order 0.56"], "charge_on_the_first_reactants_atoms_e": -0.11, "structure_Å": "Cl 0.00 0.00 0.00; Ge 1.50 1.21 -0.88; Cl 3.52 0.65 -1.10; Cl 2.23 1.61 1.64; Cl 0.88 1.13 -2.94; O 1.11 3.03 -0.80; C 0.50 3.76 0.06; H 0.11 4.71 -0.34; O 0.32 3.51 1.27; H 1.09 2.61 1.60"}]}], "rates": {"°C": [100, 200, 300, 400], "log10_rate_constant_cm3_per_molecule_and_s": {"ωB97M-V": [-24.9, -22.6, -21.1, -20.1], "PW6B95-D3(BJ)": [-25.3, -23.0, -21.4, -20.3], "PBE0-D3(BJ)": [-24.0, -21.9, -20.6, -19.6], "r²SCAN-D4": [-22.7, -21.0, -19.8, -18.9], "CCSD(T)": [-26.0, -23.5, -21.9, -20.7], "range": [3.3, 2.5, 2.1, 1.8]}, "ωB97M-V_log10_chance_per_collision": [-15.4, -13.2, -11.8, -10.7], "ωB97M-V_limited_at_300_°C_by": "a saddle", "ωB97M-V_tunnelling_factor_at_the_highest_saddle": [1.2, 1.1, 1.1, 1.1]}, "run_times": ["search over shapes, conformers and spins, with the learned potential OrbMol-v2, 4 runs (2 to 8 atoms): 10 to 32 s each on 4 vCPUs (AMD EPYC).", "ωB97X-D3(BJ) relaxations and vibrations, and single points in four functionals, in PySCF, 2 runs (5 to 8 atoms): 176 to 459 s each on 8 vCPUs (AMD EPYC).", "ωB97X-D3(BJ) relaxations and vibrations, and single points in four functionals, in PySCF, 2 runs (2 to 5 atoms): 8 to 63 s each on 4 vCPUs (AMD EPYC).", "search for a reaction's path, with the learned potential OrbMol-v2, 2 runs (10 atoms): 219 to 262 s each on 16 vCPUs (AMD EPYC, Intel Xeon).", "ωB97X-D3(BJ) saddle search and vibrations, and single points in four functionals, in PySCF (10 atoms): 2,093 s on 8 vCPUs (Intel Xeon).", "CCSD(T) in a triple-zeta basis, and MP2 in that and a quadruple-zeta one, in PySCF, 2 runs (8 to 10 atoms): 725 to 2,289 s each on 16 vCPUs (AMD EPYC).", "CCSD(T) in a triple-zeta basis, and MP2 in that and a quadruple-zeta one, in PySCF (5 atoms): 247 s on 8 vCPUs (AMD EPYC).", "CCSD(T) in a triple-zeta basis, and MP2 in that and a quadruple-zeta one, in PySCF, 2 runs (2 to 5 atoms): 4 to 26 s each on 4 vCPUs (AMD EPYC)."]}